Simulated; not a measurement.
{"material": "amorphous Ge₂₇Si₁₇As₁₃Te₄₃", "family": "chalcogenide glasses", "design": {"Ge": 27, "As": 13, "Sb": 0, "Si": 17, "Ga": 0, "chalcogens": {"Te": 100}}, "nominal_atomic_percent": {"Ge": 27, "Si": 17, "As": 13, "Te": 43.0}, "method": "One small cell of this glass, which a learned potential quenched from the melt. r²SCAN-D3 in the DFT code relaxed the atoms without spin, in a cell whose volume the potential had set, and HSE06 was run on the result. A gap lies between a cell's highest filled and lowest empty levels at Γ. The gap without tail states leaves about four orbitals per hundred atoms out of each band. The formation energy is from the elements' crystals, with no correction. The quench is many orders of magnitude faster than any real melt's, and the glass has no hydrogen or pores, so a deposited film may be denser or lighter. This composition may crystallise or unmix when it is really melted. In tests r²SCAN-D3 lowered the potential's resting cells by 20 to 75 meV/atom, so the potential's structures are approximate.", "check_against_measurements": "None of these values has been checked against measurements.", "atoms_in_the_cell": {"As": 10, "Ge": 21, "Si": 13, "Te": 33}, "shows_crystalline_order": false, "formation_energy_ev_per_atom": 0.068, "r2scan_gap_ev": 0.408, "r2scan_gap_without_tail_states_ev": 1.128, "hse06_gap_ev": 0.71, "hse06_gap_without_tail_states_ev": 1.474, "relaxation": {"converged": true, "steps": 14, "energy_change_ev": -2.356, "largest_force_left_ev_per_angstrom": 0.039}, "structure_from_the_learned_potential": {"cubic_cell_side_angstrom": 13.361, "positions_angstrom": {"As": [[0.735, 10.702, 1.324], [10.229, 9.009, 8.127], [2.973, 11.285, 2.298], [1.637, 2.1, 6.32], [0.633, 1.971, 10.277], [12.33, 11.71, 2.783], [5.8, 8.324, 3.274], [2.235, 13.174, 7.211], [12.236, 2.188, 3.661], [9.96, 1.145, 1.616]], "Ge": [[6.5, 6.134, 4.462], [3.777, 10.429, 9.808], [4.837, 2.705, 7.398], [3.951, 7.934, 6.467], [5.222, 12.055, 8.501], [8.345, 1.458, 7.094], [6.073, 1.624, 3.877], [2.309, 3.539, 1.763], [7.951, 5.811, 6.65], [11.562, 7.996, 1.171], [11.533, 2.023, 13.211], [6.696, 7.214, 0.915], [10.916, 9.754, 5.84], [8.55, 10.716, 1.624], [12.75, 1.195, 5.857], [0.894, 3.444, 8.312], [10.055, 6.529, 8.13], [3.826, 7.139, 11.439], [2.046, 7.115, 0.093], [7.814, 1.015, 0.373], [3.817, 9.713, 4.434]], "Si": [[0.035, 12.357, 6.716], [0.329, 4.059, 3.203], [7.972, 9.588, 7.654], [7.637, 10.686, 5.6], [0.127, 0.447, 2.667], [2.203, 0.326, 9.528], [12.262, 4.305, 12.818], [11.72, 5.924, 11.149], [10.491, 12.19, 1.256], [7.85, 9.48, 3.622], [10.606, 0.828, 11.397], [3.04, 5.638, 6.103], [11.97, 0.956, 9.473]], "Te": [[2.467, 0.089, 3.631], [6.587, 12.094, 0.628], [12.15, 11.88, 8.841], [8.221, 1.58, 11.185], [7.643, 11.478, 9.308], [3.271, 4.73, 8.555], [1.967, 11.765, 11.126], [11.73, 5.225, 1.786], [4.645, 1.052, 9.824], [6.368, 7.632, 7.994], [7.944, 5.363, 2.405], [5.808, 5.605, 12.287], [12.721, 8.084, 12.016], [0.171, 10.125, 5.563], [0.683, 8.345, 2.446], [5.354, 11.778, 5.639], [8.415, 2.602, 4.692], [11.029, 2.339, 7.555], [9.851, 7.976, 4.151], [6.08, 2.682, 1.375], [12.672, 5.799, 8.77], [5.062, 9.412, 11.836], [9.684, 12.121, 5.42], [8.712, 8.712, 13.283], [7.193, 3.769, 8.274], [2.41, 8.652, 8.471], [10.846, 11.75, 12.135], [3.473, 5.928, 2.132], [4.617, 4.132, 4.691], [9.276, 6.122, 10.637], [0.526, 0.912, 0.235], [0.587, 5.518, 5.306], [1.441, 4.534, 12.642]]}}, "structure_relaxed_by_dft": {"cubic_cell_side_angstrom": 13.361, "positions_angstrom": {"As": [[0.807, 10.844, 1.144], [10.069, 8.999, 8.337], [3.114, 11.568, 1.741], [1.805, 1.685, 6.327], [0.679, 1.866, 10.111], [12.508, 11.796, 2.771], [5.884, 8.564, 2.866], [2.036, 12.76, 7.203], [12.367, 2.221, 3.669], [10.076, 1.339, 1.674]], "Ge": [[6.45, 6.21, 4.178], [3.589, 10.236, 9.555], [4.838, 2.533, 7.235], [4.354, 7.878, 6.145], [5.102, 11.865, 8.452], [8.401, 1.299, 7.17], [6.067, 1.094, 3.571], [2.546, 3.719, 1.887], [8.064, 5.571, 6.629], [11.658, 8.183, 1.435], [11.627, 2.171, 13.212], [6.901, 7.546, 0.838], [10.658, 9.643, 6.001], [8.772, 10.873, 1.79], [12.815, 1.164, 5.84], [0.914, 3.308, 8.042], [9.846, 6.49, 8.427], [3.648, 7.345, 11.407], [2.381, 7.223, 0.361], [7.908, 1.169, 0.45], [3.658, 9.83, 3.678]], "Si": [[13.128, 12.216, 6.753], [0.501, 4.166, 3.269], [7.832, 9.449, 7.692], [7.542, 10.631, 5.648], [0.284, 0.528, 2.621], [1.956, 0.007, 9.476], [12.24, 4.581, 13.096], [11.449, 6.154, 11.459], [10.685, 12.379, 1.3], [7.891, 9.557, 3.598], [10.656, 0.931, 11.406], [3.3, 5.558, 6.058], [11.907, 1.082, 9.426]], "Te": [[2.604, 0.071, 3.551], [6.686, 12.421, 1.498], [11.61, 12.051, 8.744], [8.207, 1.392, 11.209], [7.54, 11.419, 9.216], [3.369, 4.482, 8.472], [1.558, 11.284, 10.798], [11.759, 5.417, 2.101], [4.438, 0.666, 9.787], [6.439, 7.289, 8.033], [8.035, 5.592, 2.131], [5.558, 5.964, 12.595], [12.564, 8.252, 12.245], [13.247, 9.885, 5.846], [0.935, 8.447, 2.362], [5.294, 11.808, 5.732], [8.417, 2.047, 4.568], [11.034, 2.511, 7.455], [9.639, 7.849, 4.336], [5.924, 2.56, 1.278], [12.368, 5.836, 9.14], [5.148, 9.508, 11.456], [9.63, 12.048, 5.393], [8.654, 9.205, 13.109], [7.231, 3.562, 8.269], [2.584, 8.367, 8.099], [11.199, 11.916, 12.19], [3.593, 6.149, 2.505], [4.682, 3.846, 4.762], [8.982, 6.159, 10.958], [0.704, 1.186, 0.231], [0.756, 5.571, 5.415], [1.453, 4.727, 12.903]]}}, "run_times": ["a learned potential's quench at 0.5 K/ps in LAMMPS, 4 melts to a run, 4 runs (400 atoms): 4,410 to 7,422 s each on 4 vCPUs (AMD EPYC, Intel Xeon).", "a learned potential's quench of 6 small cells in LAMMPS (81 atoms): 242 s on 4 vCPUs (AMD EPYC).", "r²SCAN-D3 relaxation, 6 runs (77 to 81 atoms): 71 to 289 s each on 16 vCPUs (AMD EPYC, Intel Xeon).", "r²SCAN-D3 single point, 6 runs (77 to 81 atoms): 9 to 25 s each on 16 vCPUs (AMD EPYC, Intel Xeon).", "HSE06 single point, 6 runs (77 to 81 atoms): 24 to 39 s each on 16 vCPUs (AMD EPYC, Intel Xeon)."]}